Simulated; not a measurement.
{"formula": "Mg2Ir12P7", "space_group": "P-6", "property": "orbital make-up of the electronic states", "method": {"name": "r²SCAN, with Löwdin's projections of the states", "program": "our DFT code", "known_error": "In our tests on 61 crystals, our DFT code and VASP agreed within 0.05 eV on a centre and 1 point on a share nine times in ten, but another choice of orbitals often changes a share by 10 to 60% of itself, and typically moves a centre by 0.1 eV, or by 0.3 for an early metal's d and 0.7 for a metal's p."}, "notes": ["Our DFT code projects the states on free atoms' orbitals, made orthogonal by Löwdin's method, and our own script averages over energy, so counts and shares are approximate.", "A shell's centre is the mean energy of the middle 80% of its filled states, over all its element's atoms, and its marks are the means around their 10% and 90% points. Its count includes its share of the bonds, so a formally empty shell has one too.", "Energies are from the Fermi level, and states are counted down to −12 eV, or −17 for P 3p. A shell may have gaps between its marks, so its centre is a mean and needn't be a level. Weight in a distant band can pull a mark far out, and the centre too.", "Densities of states are of both spins, and are converged to about 5%, except beside narrow peaks and in dips. Those at the Fermi level are averaged over about 0.1 eV, so beside a steep edge they take in its tail.", "The rest of the states lies in shells that aren't named, such as most elements' outer s, or in no orbital, as between the atoms. Most metals' empty p shells aren't projected on, so their neighbours' counts and shares take in part of that weight.", "These states are calculated without spin–orbit coupling, which would split Ir 5d."], "values": {"filled_shells": {"Ir 5d": {"electrons_per_atom": 8.0, "centre_eV": -3.91, "lower_mark_eV": -7.2, "upper_mark_eV": -1.5}, "P 3p": {"electrons_per_atom": 3.5, "centre_eV": -6.58, "lower_mark_eV": -8.8, "upper_mark_eV": -2.5}}, "states_at_the_fermi_level_per_eV_per_atom": 0.43, "mean_states_per_eV_per_atom_in_ranges_from_the_fermi_level": {"−1.5 to 0 eV": 0.34, "−0.3 to 0 eV": 0.36, "0 to 0.3 eV": 0.4, "0 to 1.5 eV": 0.39}, "shares_at_the_fermi_level_percent": {"Ir 5d": 74, "P 3p": 14, "the rest": 12}, "states_at_the_fermi_level_per_eV_per_atom_of_its_element": {"Ir 5d": 0.56, "P 3p": 0.18}}, "structure": {"cell": {"a": 9.639, "c": 3.764}, "sites": [["Mg", "1a", 0, 0, 0], ["Mg", "1d", "1/3", "2/3", 0.5], ["Ir", "3j", 0.1281, 0.4073, 0], ["Ir", "3j", 0.4006, 0.2236, 0], ["Ir", "3k", 0.0491, 0.7934, 0.5], ["Ir", "3k", 0.5082, 0.0607, 0.5], ["P", "1e", "2/3", "1/3", 0], ["P", "3j", 0.077, 0.6157, 0], ["P", "3k", 0.2573, 0.0472, 0.5]], "relaxed_in": "r²SCAN", "starting_structure": "a guess, made by putting other elements into another crystal's structure, and relaxing or resizing it with learned potentials"}, "ground_state": {"method": "r²SCAN", "program": "our DFT code", "energy_above_hull_meV_per_atom": 54, "magnetic_order": "none"}, "notes_on_the_results": {"notes": ["Within 1.5 eV of the Fermi level the density of states, per eV and atom and averaged over about 0.1 eV, is highest (0.69) at −1.25 eV. Within 1.5 eV of the Fermi level it is lowest (0.13) at −0.60 eV."]}, "run_times": {"this_property": ["Our DFT code, r²SCAN single point with density of states (21 atoms, 250 k-points, 1,152-point k-mesh for the density of states): 87 s on 16 vCPUs (Intel Xeon)."]}}